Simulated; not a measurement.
{"formula": "La2IrAg", "space_group": "P2_1/m", "property": "plasma frequency and Fermi velocity", "method": {"name": "r²SCAN", "program": "The DFT code and BoltzTraP2 26.3.1", "known_error": "In our tests on 28 metals, its plasma frequencies missed the measured ones by 13% in the median and were mostly too high, most of all in the magnets Fe and FeSn, at 1.7 and 2.6 times the measured."}, "notes": ["BoltzTraP2 interpolated the bands from 5310 irreducible k-points. The sums over the Fermi surface are at 300 K, without spin–orbit coupling. The plasma frequency is Drude's, unscreened. All electrons are taken to have one mean free path λ, which isn't calculated. Correlations that make electrons heavier are left out."], "caution": "The crystal's structure or ground state is in some doubt; see the notes after the results.", "structure": {"cell": {"a": 6.168, "b": 4.476, "c": 8.37, "beta": 111.3}, "sites": [["La", "2e", 0.2174, 0.25, 0.1577], ["La", "2e", 0.2463, 0.25, 0.726], ["Ir", "2e", 0.6978, 0.25, 0.0427], ["Ag", "2e", 0.6538, 0.25, 0.5355]], "relaxed_in": "r²SCAN", "starting_structure": "a guess, made by putting other elements into another crystal's structure, and relaxing or resizing it with learned potentials"}, "values": {"plasma_frequency_eV": 3.43, "rms_fermi_velocity_1e5_m_per_s": 4.31, "resistivity_times_mean_free_path_1e-16_ohm_m2": 19.2, "lowest_plasma_frequency_eV": 3.02, "highest_plasma_frequency_eV": 4.0, "resistivity_times_mean_free_path_along_best_axis_1e-16_ohm_m2": 14.9, "resistivity_times_mean_free_path_along_worst_axis_1e-16_ohm_m2": 24.4}, "ground_state": {"method": "r²SCAN", "program": "dft", "energy_above_hull_meV_per_atom": 0, "magnetic_order": "none"}, "notes_on_the_results": {"notes": ["The plasma frequency is 4.00 eV along b, 3.21 at 17° from [10−1] and 3.02 along [101], with a root mean square of 3.43. On their own k-mesh, these sums have 0.66 states per eV and atom at the Fermi level.", "The resistivity times λ is 14.9 × 10⁻¹⁶ Ω m² along b, 20.8 at 15° from [10−1] and 24.4 at 3° from [101], with a harmonic mean of 19.2.", "The remaining notes are on the crystal's structure and ground state.", "Learned potentials relaxed some other structures of this formula and put them higher, and DFT didn't calculate them, so one may still be lower."]}, "run_times": {"this_property": ["r²SCAN single point with band energies, 13 runs (8 atoms, 200 k-points): from 13 s (bands at 98 k-points) to 48 s (bands at 1,328 k-points) on 16 vCPUs (AMD EPYC), summing to 5.9 min.", "BoltzTraP2, band interpolation and Boltzmann transport, 4 runs (8 atoms, 5 bands): from 3 s (275 irreducible k-points) to 17 s (1,984 irreducible k-points) on 4 vCPUs (Intel Xeon), summing to 31 s.", "BoltzTraP2, band interpolation and Boltzmann transport (8 atoms, 5 bands, 5,310 irreducible k-points): 2.0 min on 32 vCPUs (AMD EPYC).", "Together these used 2.7 vCPU-hours."]}}